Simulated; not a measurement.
{"series": "Selective deposition: each precursor on a layer of imidazole on amorphous HfO₂ with 6.7 OH per nm²", "what_changes": "the precursor", "about": "These values are gathered from the members' own records, and the series may have further members that aren't given here. A pair of members is compared in the methods that have both. The methods disagree on it if two put it in opposite orders, each by more than any stated margin, and it's otherwise too close to tell if one is within that margin. Signs are counted likewise. A percentage is null where the mean size is within the margin. Agreement between methods doesn't show that they're right.", "quantities": [{"quantity": "the whole precursor's adsorption energy on the full layer, in eV", "methods_and_checks": ["Plane-wave PAW DFT on slabs in the DFT code. Learned potentials proposed the structures, r²SCAN+rVV10 converged them, and any other method is a single point on those. Energies have no zero-point terms. Each member has the fastest of its searched reactions, by transition-state theory at 250 °C and 10 Pa, so the sort can change along the series. A product can fall back until its by-product leaves, or until a further step uses it up, which is assumed to take a second. An H atom that splits off an arriving molecule on a metal is assumed not to return. The layer is one packing in a small periodic cell, on an ideal slab, and a missing molecule repeats in every cell. A real layer has a range of gaps, and boundaries and dirt, and can spread aside to make room. A co-reactant can also change it, as by hydrolysing a silane's remaining ligands. So these numbers don't say whether a real film grows. No barrier in a layer has been checked against a measurement. Forty cases on layers were searched again, from another seed and with twice the effort. In r²SCAN+rVV10, 76 bound states moved by 0.06 eV on average (5% of the binding), and three were lower by 0.2 to 0.9 eV. 126 reactions' tops moved by 0.15 eV (13% of their mean distance from the gas's level): 12 were lower by 0.2 to 1.3 eV, and 14 higher by 0.2 to 1.0. So the fastest rate at 250 °C moved over a hundredfold on 17 of 75 faces. Both searches share their potentials and their rules for sites, and can miss the same path. These are calculated steps on ideal slabs, and no forecast of whether or where a film grows, even where the methods agree. A rule that we built on such steps called 22 of 50 published cases of selective deposition rightly (44%), where always saying “no selectivity” gets 25."], "members": [{"member": "Hf(NMe₂)₄ [tetrakis(dimethylamido)hafnium]", "r²SCAN+rVV10": -1.43, "rev-vdW-DF2": -1.19, "optB88-vdW": -1.63, "HSE06-D3(BJ)": -1.5, "ωB97M-V": -1.59}, {"member": "HfCl₄ [hafnium tetrachloride]", "r²SCAN+rVV10": -2.13, "rev-vdW-DF2": -1.91, "optB88-vdW": -2.21, "HSE06-D3(BJ)": -2.38, "ωB97M-V": -2.32}], "agreement": {"margin": 0.1, "all methods": {"on_each_member's_sign": {"agree": 2, "disagree": 0}, "on_each_pair's_order": {"agree": 1, "disagree": 0}}, "rev-vdW-DF2 against r²SCAN+rVV10": {"on_each_member's_sign": {"agree": 2, "disagree": 0}, "on_each_pair's_order": {"agree": 1, "disagree": 0}, "mean_difference": 0.23, "mean_absolute_difference_as_percent_of_the_mean_size": 12.9, "mean_absolute_difference_in_changes_between_members_as_percent_of_their_mean_size": 2.9}, "optB88-vdW against r²SCAN+rVV10": {"on_each_member's_sign": {"agree": 2, "disagree": 0}, "on_each_pair's_order": {"agree": 1, "disagree": 0}, "mean_difference": -0.14, "mean_absolute_difference_as_percent_of_the_mean_size": 7.9, "mean_absolute_difference_in_changes_between_members_as_percent_of_their_mean_size": 17.1}, "HSE06-D3(BJ) against r²SCAN+rVV10": {"on_each_member's_sign": {"agree": 2, "disagree": 0}, "on_each_pair's_order": {"agree": 1, "disagree": 0}, "mean_difference": -0.16, "mean_absolute_difference_as_percent_of_the_mean_size": 9.0, "mean_absolute_difference_in_changes_between_members_as_percent_of_their_mean_size": 25.7}, "ωB97M-V against r²SCAN+rVV10": {"on_each_member's_sign": {"agree": 2, "disagree": 0}, "on_each_pair's_order": {"agree": 1, "disagree": 0}, "mean_difference": -0.175, "mean_absolute_difference_as_percent_of_the_mean_size": 9.8, "mean_absolute_difference_in_changes_between_members_as_percent_of_their_mean_size": 4.3}}}, {"quantity": "the energy of the fastest reaction's top on the full layer, from the reactants, in eV", "methods_and_checks": ["Plane-wave PAW DFT on slabs in the DFT code. Learned potentials proposed the structures, r²SCAN+rVV10 converged them, and any other method is a single point on those. Energies have no zero-point terms. Each member has the fastest of its searched reactions, by transition-state theory at 250 °C and 10 Pa, so the sort can change along the series. A product can fall back until its by-product leaves, or until a further step uses it up, which is assumed to take a second. An H atom that splits off an arriving molecule on a metal is assumed not to return. The layer is one packing in a small periodic cell, on an ideal slab, and a missing molecule repeats in every cell. A real layer has a range of gaps, and boundaries and dirt, and can spread aside to make room. A co-reactant can also change it, as by hydrolysing a silane's remaining ligands. So these numbers don't say whether a real film grows. No barrier in a layer has been checked against a measurement. Forty cases on layers were searched again, from another seed and with twice the effort. In r²SCAN+rVV10, 76 bound states moved by 0.06 eV on average (5% of the binding), and three were lower by 0.2 to 0.9 eV. 126 reactions' tops moved by 0.15 eV (13% of their mean distance from the gas's level): 12 were lower by 0.2 to 1.3 eV, and 14 higher by 0.2 to 1.0. So the fastest rate at 250 °C moved over a hundredfold on 17 of 75 faces. Both searches share their potentials and their rules for sites, and can miss the same path. These are calculated steps on ideal slabs, and no forecast of whether or where a film grows, even where the methods agree. A rule that we built on such steps called 22 of 50 published cases of selective deposition rightly (44%), where always saying “no selectivity” gets 25."], "members": [{"member": "Hf(NMe₂)₄ [tetrakis(dimethylamido)hafnium]", "note": "O–H* + Hf(NMe₂)₄ → O–Hf(NMe₂)₃* + HNMe₂.", "r²SCAN+rVV10": -1.22, "rev-vdW-DF2": -1.01, "optB88-vdW": -1.48, "HSE06-D3(BJ)": -1.33, "ωB97M-V": -1.34}, {"member": "HfCl₄ [hafnium tetrachloride]", "note": "O–H* + HfCl₄ → O–HfCl₃* + HCl. Somewhere on its path other bonds changed too, or an inhibitor was pushed up.", "r²SCAN+rVV10": -1.02, "rev-vdW-DF2": -0.64, "optB88-vdW": -0.92, "HSE06-D3(BJ)": -1.2, "ωB97M-V": -1.2}], "agreement": {"margin": 0.1, "all methods": {"on_each_member's_sign": {"agree": 2, "disagree": 0}, "on_each_pair's_order": {"agree": 1, "disagree": 0}}, "rev-vdW-DF2 against r²SCAN+rVV10": {"on_each_member's_sign": {"agree": 2, "disagree": 0}, "on_each_pair's_order": {"agree": 1, "disagree": 0}, "mean_difference": 0.295, "mean_absolute_difference_as_percent_of_the_mean_size": 26.3, "mean_absolute_difference_in_changes_between_members_as_percent_of_their_mean_size": 85.0}, "optB88-vdW against r²SCAN+rVV10": {"on_each_member's_sign": {"agree": 2, "disagree": 0}, "on_each_pair's_order": {"agree": 1, "disagree": 0}, "mean_difference": -0.08, "mean_absolute_difference_as_percent_of_the_mean_size": 16.1, "mean_absolute_difference_in_changes_between_members_as_percent_of_their_mean_size": 180.0}, "HSE06-D3(BJ) against r²SCAN+rVV10": {"on_each_member's_sign": {"agree": 2, "disagree": 0}, "on_each_pair's_order": {"agree": 1, "disagree": 0}, "mean_difference": -0.145, "mean_absolute_difference_as_percent_of_the_mean_size": 12.9, "mean_absolute_difference_in_changes_between_members_as_percent_of_their_mean_size": 35.0}, "ωB97M-V against r²SCAN+rVV10": {"on_each_member's_sign": {"agree": 2, "disagree": 0}, "on_each_pair's_order": {"agree": 1, "disagree": 0}, "mean_difference": -0.15, "mean_absolute_difference_as_percent_of_the_mean_size": 13.4, "mean_absolute_difference_in_changes_between_members_as_percent_of_their_mean_size": 30.0}}}, {"quantity": "the whole precursor's adsorption energy on the layer with one molecule missing, in eV", "methods_and_checks": ["Plane-wave PAW DFT on slabs in the DFT code. Learned potentials proposed the structures, r²SCAN+rVV10 converged them, and any other method is a single point on those. Energies have no zero-point terms. Each member has the fastest of its searched reactions, by transition-state theory at 250 °C and 10 Pa, so the sort can change along the series. A product can fall back until its by-product leaves, or until a further step uses it up, which is assumed to take a second. An H atom that splits off an arriving molecule on a metal is assumed not to return. The layer is one packing in a small periodic cell, on an ideal slab, and a missing molecule repeats in every cell. A real layer has a range of gaps, and boundaries and dirt, and can spread aside to make room. A co-reactant can also change it, as by hydrolysing a silane's remaining ligands. So these numbers don't say whether a real film grows. No barrier in a layer has been checked against a measurement. Forty cases on layers were searched again, from another seed and with twice the effort. In r²SCAN+rVV10, 76 bound states moved by 0.06 eV on average (5% of the binding), and three were lower by 0.2 to 0.9 eV. 126 reactions' tops moved by 0.15 eV (13% of their mean distance from the gas's level): 12 were lower by 0.2 to 1.3 eV, and 14 higher by 0.2 to 1.0. So the fastest rate at 250 °C moved over a hundredfold on 17 of 75 faces. Both searches share their potentials and their rules for sites, and can miss the same path. These are calculated steps on ideal slabs, and no forecast of whether or where a film grows, even where the methods agree. A rule that we built on such steps called 22 of 50 published cases of selective deposition rightly (44%), where always saying “no selectivity” gets 25."], "members": [{"member": "Hf(NMe₂)₄ [tetrakis(dimethylamido)hafnium]", "note": "The full layer's own pose binds less well without the missing molecule.", "r²SCAN+rVV10": -1.27, "rev-vdW-DF2": -1.06, "optB88-vdW": -1.53, "HSE06-D3(BJ)": -1.48, "ωB97M-V": -1.42}, {"member": "HfCl₄ [hafnium tetrachloride]", "r²SCAN+rVV10": -2.58, "rev-vdW-DF2": -2.31, "optB88-vdW": -2.5, "HSE06-D3(BJ)": -2.65, "ωB97M-V": -2.7}], "agreement": {"margin": 0.1, "all methods": {"on_each_member's_sign": {"agree": 2, "disagree": 0}, "on_each_pair's_order": {"agree": 1, "disagree": 0}}, "rev-vdW-DF2 against r²SCAN+rVV10": {"on_each_member's_sign": {"agree": 2, "disagree": 0}, "on_each_pair's_order": {"agree": 1, "disagree": 0}, "mean_difference": 0.24, "mean_absolute_difference_as_percent_of_the_mean_size": 12.5, "mean_absolute_difference_in_changes_between_members_as_percent_of_their_mean_size": 4.6}, "optB88-vdW against r²SCAN+rVV10": {"on_each_member's_sign": {"agree": 2, "disagree": 0}, "on_each_pair's_order": {"agree": 1, "disagree": 0}, "mean_difference": -0.09, "mean_absolute_difference_as_percent_of_the_mean_size": 8.8, "mean_absolute_difference_in_changes_between_members_as_percent_of_their_mean_size": 26.0}, "HSE06-D3(BJ) against r²SCAN+rVV10": {"on_each_member's_sign": {"agree": 2, "disagree": 0}, "on_each_pair's_order": {"agree": 1, "disagree": 0}, "mean_difference": -0.14, "mean_absolute_difference_as_percent_of_the_mean_size": 7.3, "mean_absolute_difference_in_changes_between_members_as_percent_of_their_mean_size": 10.7}, "ωB97M-V against r²SCAN+rVV10": {"on_each_member's_sign": {"agree": 2, "disagree": 0}, "on_each_pair's_order": {"agree": 1, "disagree": 0}, "mean_difference": -0.135, "mean_absolute_difference_as_percent_of_the_mean_size": 7.0, "mean_absolute_difference_in_changes_between_members_as_percent_of_their_mean_size": 2.3}}}, {"quantity": "the energy of the fastest reaction's top on the layer with one molecule missing, from the reactants, in eV", "methods_and_checks": ["Plane-wave PAW DFT on slabs in the DFT code. Learned potentials proposed the structures, r²SCAN+rVV10 converged them, and any other method is a single point on those. Energies have no zero-point terms. Each member has the fastest of its searched reactions, by transition-state theory at 250 °C and 10 Pa, so the sort can change along the series. A product can fall back until its by-product leaves, or until a further step uses it up, which is assumed to take a second. An H atom that splits off an arriving molecule on a metal is assumed not to return. The layer is one packing in a small periodic cell, on an ideal slab, and a missing molecule repeats in every cell. A real layer has a range of gaps, and boundaries and dirt, and can spread aside to make room. A co-reactant can also change it, as by hydrolysing a silane's remaining ligands. So these numbers don't say whether a real film grows. No barrier in a layer has been checked against a measurement. Forty cases on layers were searched again, from another seed and with twice the effort. In r²SCAN+rVV10, 76 bound states moved by 0.06 eV on average (5% of the binding), and three were lower by 0.2 to 0.9 eV. 126 reactions' tops moved by 0.15 eV (13% of their mean distance from the gas's level): 12 were lower by 0.2 to 1.3 eV, and 14 higher by 0.2 to 1.0. So the fastest rate at 250 °C moved over a hundredfold on 17 of 75 faces. Both searches share their potentials and their rules for sites, and can miss the same path. These are calculated steps on ideal slabs, and no forecast of whether or where a film grows, even where the methods agree. A rule that we built on such steps called 22 of 50 published cases of selective deposition rightly (44%), where always saying “no selectivity” gets 25."], "members": [{"member": "Hf(NMe₂)₄ [tetrakis(dimethylamido)hafnium]", "note": "[C₃H₃N₂]H* + Hf(NMe₂)₄ → [C₃H₃N₂]Hf(NMe₂)₃* + HNMe₂, where the inhibitor's group is in square brackets. Somewhere on its path other bonds changed too, or an inhibitor was pushed up.", "r²SCAN+rVV10": -1.2, "rev-vdW-DF2": -1.07, "optB88-vdW": -1.36, "HSE06-D3(BJ)": -1.19, "ωB97M-V": -1.18}, {"member": "HfCl₄ [hafnium tetrachloride]", "note": "O–H* + HfCl₄ → O–HfCl₃* + HCl. Its top is a constrained structure, and no saddle.", "r²SCAN+rVV10": -1.24, "rev-vdW-DF2": -0.99, "optB88-vdW": -1.29, "HSE06-D3(BJ)": -1.45, "ωB97M-V": -1.47}], "agreement": {"margin": 0.1, "all methods": {"on_each_member's_sign": {"agree": 2, "disagree": 0}, "on_each_pair's_order": {"agree": 0, "disagree": 0, "too_close_to_tell": 1}}, "rev-vdW-DF2 against r²SCAN+rVV10": {"on_each_member's_sign": {"agree": 2, "disagree": 0}, "on_each_pair's_order": {"agree": 0, "disagree": 0, "too_close_to_tell": 1}, "mean_difference": 0.19, "mean_absolute_difference_as_percent_of_the_mean_size": 15.6, "mean_absolute_difference_in_changes_between_members_as_percent_of_their_mean_size": null}, "optB88-vdW against r²SCAN+rVV10": {"on_each_member's_sign": {"agree": 2, "disagree": 0}, "on_each_pair's_order": {"agree": 0, "disagree": 0, "too_close_to_tell": 1}, "mean_difference": -0.105, "mean_absolute_difference_as_percent_of_the_mean_size": 8.6, "mean_absolute_difference_in_changes_between_members_as_percent_of_their_mean_size": null}, "HSE06-D3(BJ) against r²SCAN+rVV10": {"on_each_member's_sign": {"agree": 2, "disagree": 0}, "on_each_pair's_order": {"agree": 0, "disagree": 0, "too_close_to_tell": 1}, "mean_difference": -0.1, "mean_absolute_difference_as_percent_of_the_mean_size": 9.0, "mean_absolute_difference_in_changes_between_members_as_percent_of_their_mean_size": null}, "ωB97M-V against r²SCAN+rVV10": {"on_each_member's_sign": {"agree": 2, "disagree": 0}, "on_each_pair's_order": {"agree": 0, "disagree": 0, "too_close_to_tell": 1}, "mean_difference": -0.105, "mean_absolute_difference_as_percent_of_the_mean_size": 10.2, "mean_absolute_difference_in_changes_between_members_as_percent_of_their_mean_size": null}}}]}